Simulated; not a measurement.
{"series": "Guests between the atoms in Ga3AlP4 (P-43m)", "what_changes": "the guest", "about": "These values are gathered from the members' own records, and the series may have further members that aren't given here. A pair of members is compared in the methods that have both. The methods disagree on it if two put it in opposite orders, each by more than any stated margin, and it's otherwise too close to tell if one is within that margin. Signs are counted likewise. A percentage is null where the mean size is within the margin. Agreement between methods doesn't show that they're right.", "quantities": [{"quantity": "the donor level, at which it stops being positive, in eV below the conduction-band bottom", "methods_and_checks": ["Each member is one guest atom in a supercell at one k-point, corrected for the cell's size, and usually by a larger cell in r²SCAN, which in narrow gaps has four. With VASP its structures were searched for in PBEsol and relaxed in r²SCAN, with rVV10 where that is named. The hybrids HSE06 and DD-RSH-CAM, in our DFT code, start mainly from those and from each other's, and r²SCAN's levels are set against HSE06's band edges, so the three aren't independent. Spin–orbit coupling is left out. Where an element has several sites, members may be on different ones. A value that isn't settled is left out, and the members' own records have further doubts. On 104 measured levels r²SCAN was 14% of the gap off on average, which passed our mark. It missed on 3d metals on a site and in Ge. On 105 measured levels HSE06 was 13% of the gap off on average, which passed our mark. It missed on 3d metals on a site, on interstitials and in Ge. On 98 measured levels DD-RSH-CAM was 16% of the gap off on average, which passed our mark. It missed on 3d metals on a site, on interstitials, in Ge, on single acceptors, on interstitial hydrogen and on 3d metals. The tests of the method as it's run here weren't blind: the calculation, and our rules for which values count, were refined after results on those cases had been seen, though nothing was fitted to them. In earlier blind tests against measurement, all three passed our mark on hydrogen and missed it on single donors, and r²SCAN passed it on 3d metals and missed it on single acceptors. A level in the gap is never negative, so the tally of signs says nothing here."], "members": [{"member": "H", "note": "It is (+1/−1) in each method.", "r²SCAN": 1.0, "HSE06": 1.0, "DD-RSH-CAM": 1.04}, {"member": "Li", "note": "A hydrogen-like model gives it in each method.", "r²SCAN": 0.04, "HSE06": 0.04, "DD-RSH-CAM": 0.04}, {"member": "B", "note": "It is (+1/−1) in HSE06. It was also given starting structures that our other runs suggested, which other members may have lacked. At a charge of +3 it has taken one Al's site in r²SCAN, so the atom without a site is the host's.", "r²SCAN": 0.78, "HSE06": 0.72, "DD-RSH-CAM": 0.73}, {"member": "C", "r²SCAN": 1.61, "HSE06": 1.47, "DD-RSH-CAM": 1.52}, {"member": "N", "r²SCAN": 1.97, "HSE06": 1.98, "DD-RSH-CAM": 1.97}, {"member": "O", "note": "None was found in each method."}, {"member": "F", "note": "It is (+1/−1) in each method.", "r²SCAN": 1.85, "HSE06": 1.79, "DD-RSH-CAM": 1.81}, {"member": "Na", "note": "A hydrogen-like model gives it in each method.", "r²SCAN": 0.04, "HSE06": 0.04, "DD-RSH-CAM": 0.04}, {"member": "Mg", "note": "It is (+2/0) in each method. It was also given starting structures that our other runs suggested, which other members may have lacked. At a charge of 0 it has taken one Ga's site in r²SCAN, so the atom without a site is the host's.", "r²SCAN": 0.65, "HSE06": 0.64, "DD-RSH-CAM": 0.63}, {"member": "Si", "note": "It is (+2/0) in each method. At a charge of +4 it has taken one Al's site in r²SCAN, so the atom without a site is the host's. At a charge of 0 and −2 it has taken one P's site in r²SCAN, so the atom without a site is the host's.", "r²SCAN": 1.19, "HSE06": 1.15, "DD-RSH-CAM": 1.09}, {"member": "Cl", "note": "It is (+1/−1) in each method.", "r²SCAN": 0.85, "HSE06": 0.86, "DD-RSH-CAM": 0.9}, {"member": "Ar", "note": "It is (+2/0) in each method. Its charges are probably the host's.", "r²SCAN": 1.67, "HSE06": 1.65, "DD-RSH-CAM": 1.69}, {"member": "K", "note": "None is counted, though there may be one, in each method."}, {"member": "Ti", "note": "It isn't settled in DD-RSH-CAM.", "r²SCAN": 0.31, "HSE06": 0.18}, {"member": "Cr", "note": "A spread carrier makes it less sure in HSE06. It isn't settled in DD-RSH-CAM.", "r²SCAN": 0.07, "HSE06": 0.08}, {"member": "Mn", "note": "It isn't settled in DD-RSH-CAM.", "r²SCAN": 0.53, "HSE06": 0.31}, {"member": "Fe", "note": "It isn't settled in DD-RSH-CAM.", "r²SCAN": 0.86, "HSE06": 0.46}, {"member": "Co", "note": "It isn't settled in DD-RSH-CAM.", "r²SCAN": 0.77, "HSE06": 0.36}, {"member": "Ni", "note": "It isn't settled in DD-RSH-CAM.", "r²SCAN": 1.71, "HSE06": 1.29}, {"member": "Cu", "note": "It is probably shallower than is given in r²SCAN. A spread carrier makes it less sure in HSE06. It isn't settled in DD-RSH-CAM.", "r²SCAN": 0.12, "HSE06": 0.15}, {"member": "Zn", "note": "It is (+2/0) in each method. At a charge of 0 it has taken one Ga's site in r²SCAN, so the atom without a site is the host's.", "r²SCAN": 1.02, "HSE06": 0.96, "DD-RSH-CAM": 0.92}, {"member": "As", "note": "It is (+1/−1) in each method. It was also given starting structures that our other runs suggested, which other members may have lacked. At a charge of +1 and −1 it has taken one P's site in r²SCAN, so the atom without a site is the host's.", "r²SCAN": 1.02, "HSE06": 1.0, "DD-RSH-CAM": 1.01}, {"member": "Mo", "r²SCAN": 1.25, "HSE06": 1.2, "DD-RSH-CAM": 1.19}, {"member": "Ru", "r²SCAN": 1.24, "HSE06": 1.21, "DD-RSH-CAM": 1.32}, {"member": "Pd", "note": "None is counted, though there may be one, in HSE06 and DD-RSH-CAM. It has no larger supercell.", "r²SCAN": 2.24}, {"member": "Ag", "note": "It is (+1/−1) in each method. At a charge of −1 it has taken one Ga's site in r²SCAN, so the atom without a site is the host's.", "r²SCAN": 0.41, "HSE06": 0.35, "DD-RSH-CAM": 0.33}, {"member": "Ta", "r²SCAN": 0.83, "HSE06": 0.75, "DD-RSH-CAM": 0.77}, {"member": "W", "r²SCAN": 1.18, "HSE06": 1.12, "DD-RSH-CAM": 1.14}, {"member": "Pt", "r²SCAN": 1.74, "HSE06": 1.8, "DD-RSH-CAM": 1.86}, {"member": "Au", "note": "It is (+1/−1) in each method.", "r²SCAN": 0.76, "HSE06": 0.71, "DD-RSH-CAM": 0.71}], "agreement": {"margin": 0.05, "all methods": {"on_each_member's_sign": {"agree": 25, "disagree": 0, "too_close_to_tell": 2}, "on_each_pair's_order": {"agree": 317, "disagree": 5, "too_close_to_tell": 29}}, "HSE06 against r²SCAN": {"on_each_member's_sign": {"agree": 25, "disagree": 0, "too_close_to_tell": 2}, "on_each_pair's_order": {"agree": 320, "disagree": 5, "too_close_to_tell": 26}, "mean_difference": -0.0815, "mean_absolute_difference_as_percent_of_the_mean_size": 9.6, "mean_absolute_difference_in_changes_between_members_as_percent_of_their_mean_size": 19.1}, "DD-RSH-CAM against r²SCAN": {"on_each_member's_sign": {"agree": 18, "disagree": 0, "too_close_to_tell": 2}, "on_each_pair's_order": {"agree": 176, "disagree": 0, "too_close_to_tell": 14}, "mean_difference": -0.0195, "mean_absolute_difference_as_percent_of_the_mean_size": 4.8, "mean_absolute_difference_in_changes_between_members_as_percent_of_their_mean_size": 10.9}}}, {"quantity": "the acceptor level, at which it turns negative, in eV above the valence-band top", "methods_and_checks": ["Each member is one guest atom in a supercell at one k-point, corrected for the cell's size, and usually by a larger cell in r²SCAN, which in narrow gaps has four. With VASP its structures were searched for in PBEsol and relaxed in r²SCAN, with rVV10 where that is named. The hybrids HSE06 and DD-RSH-CAM, in our DFT code, start mainly from those and from each other's, and r²SCAN's levels are set against HSE06's band edges, so the three aren't independent. Spin–orbit coupling is left out. Where an element has several sites, members may be on different ones. A value that isn't settled is left out, and the members' own records have further doubts. On 104 measured levels r²SCAN was 14% of the gap off on average, which passed our mark. It missed on 3d metals on a site and in Ge. On 105 measured levels HSE06 was 13% of the gap off on average, which passed our mark. It missed on 3d metals on a site, on interstitials and in Ge. On 98 measured levels DD-RSH-CAM was 16% of the gap off on average, which passed our mark. It missed on 3d metals on a site, on interstitials, in Ge, on single acceptors, on interstitial hydrogen and on 3d metals. The tests of the method as it's run here weren't blind: the calculation, and our rules for which values count, were refined after results on those cases had been seen, though nothing was fitted to them. In earlier blind tests against measurement, all three passed our mark on hydrogen and missed it on single donors, and r²SCAN passed it on 3d metals and missed it on single acceptors. A level in the gap is never negative, so the tally of signs says nothing here."], "members": [{"member": "H", "note": "It is (+1/−1) in each method.", "r²SCAN": 1.29, "HSE06": 1.29, "DD-RSH-CAM": 1.33}, {"member": "Li", "note": "None was found in each method."}, {"member": "B", "note": "It is (+1/−1) in HSE06. It was also given starting structures that our other runs suggested, which other members may have lacked. At a charge of +3 it has taken one Al's site in r²SCAN, so the atom without a site is the host's.", "r²SCAN": 1.58, "HSE06": 1.56, "DD-RSH-CAM": 1.66}, {"member": "C", "r²SCAN": 1.45, "HSE06": 1.42, "DD-RSH-CAM": 1.51}, {"member": "N", "r²SCAN": 1.27, "HSE06": 1.26, "DD-RSH-CAM": 1.37}, {"member": "O", "note": "It is (0/−2) in each method.", "r²SCAN": 2.09, "HSE06": 2.12, "DD-RSH-CAM": 2.17}, {"member": "F", "note": "It is (+1/−1) in each method.", "r²SCAN": 0.43, "HSE06": 0.5, "DD-RSH-CAM": 0.56}, {"member": "Na", "note": "None was found in each method."}, {"member": "Mg", "note": "None is counted, though there may be one, in each method. It was also given starting structures that our other runs suggested, which other members may have lacked. At a charge of 0 it has taken one Ga's site in r²SCAN, so the atom without a site is the host's."}, {"member": "Si", "note": "It is (0/−2) in each method. At a charge of +4 it has taken one Al's site in r²SCAN, so the atom without a site is the host's. At a charge of 0 and −2 it has taken one P's site in r²SCAN, so the atom without a site is the host's.", "r²SCAN": 1.98, "HSE06": 2.01, "DD-RSH-CAM": 2.09}, {"member": "Cl", "note": "It is (+1/−1) in each method.", "r²SCAN": 1.43, "HSE06": 1.43, "DD-RSH-CAM": 1.47}, {"member": "Ar", "note": "None was found in each method. Its charges are probably the host's."}, {"member": "K", "note": "None is counted, though there may be one, in each method."}, {"member": "Ti", "note": "None was found in HSE06. It isn't settled in DD-RSH-CAM.", "r²SCAN": 2.28}, {"member": "Cr", "note": "None was found in r²SCAN and HSE06. It isn't settled in DD-RSH-CAM."}, {"member": "Mn", "note": "None was found in r²SCAN and HSE06. It isn't settled in DD-RSH-CAM."}, {"member": "Fe", "note": "None was found in r²SCAN and HSE06. It isn't settled in DD-RSH-CAM."}, {"member": "Co", "note": "None was found in HSE06. It isn't settled in DD-RSH-CAM.", "r²SCAN": 1.84}, {"member": "Ni", "note": "None was found in r²SCAN and HSE06. It isn't settled in DD-RSH-CAM."}, {"member": "Cu", "note": "None was found in r²SCAN and HSE06. It isn't settled in DD-RSH-CAM."}, {"member": "Zn", "note": "None is counted, though there may be one, in each method. At a charge of 0 it has taken one Ga's site in r²SCAN, so the atom without a site is the host's."}, {"member": "As", "note": "It is (+1/−1) in each method. It was also given starting structures that our other runs suggested, which other members may have lacked. At a charge of +1 and −1 it has taken one P's site in r²SCAN, so the atom without a site is the host's.", "r²SCAN": 1.27, "HSE06": 1.29, "DD-RSH-CAM": 1.37}, {"member": "Mo", "note": "None is counted, though there may be one, in each method."}, {"member": "Ru", "note": "It is (0/−2) in DD-RSH-CAM.", "r²SCAN": 1.92, "HSE06": 2.01, "DD-RSH-CAM": 2.25}, {"member": "Pd", "note": "None is counted, though there may be one, in each method. It has no larger supercell."}, {"member": "Ag", "note": "It is (+1/−1) in each method. At a charge of −1 it has taken one Ga's site in r²SCAN, so the atom without a site is the host's.", "r²SCAN": 1.88, "HSE06": 1.94, "DD-RSH-CAM": 2.04}, {"member": "Ta", "r²SCAN": 1.99, "HSE06": 2.05, "DD-RSH-CAM": 2.12}, {"member": "W", "note": "None was found in each method."}, {"member": "Pt", "note": "None was found in each method."}, {"member": "Au", "note": "It is (+1/−1) in each method.", "r²SCAN": 1.52, "HSE06": 1.58, "DD-RSH-CAM": 1.67}], "agreement": {"margin": 0.05, "all methods": {"on_each_member's_sign": {"agree": 13, "disagree": 0}, "on_each_pair's_order": {"agree": 66, "disagree": 3, "too_close_to_tell": 9}}, "HSE06 against r²SCAN": {"on_each_member's_sign": {"agree": 13, "disagree": 0}, "on_each_pair's_order": {"agree": 69, "disagree": 0, "too_close_to_tell": 9}, "mean_difference": 0.0277, "mean_absolute_difference_as_percent_of_the_mean_size": 2.4, "mean_absolute_difference_in_changes_between_members_as_percent_of_their_mean_size": 9.1}, "DD-RSH-CAM against r²SCAN": {"on_each_member's_sign": {"agree": 13, "disagree": 0}, "on_each_pair's_order": {"agree": 66, "disagree": 3, "too_close_to_tell": 9}, "mean_difference": 0.116, "mean_absolute_difference_as_percent_of_the_mean_size": 7.5, "mean_absolute_difference_in_changes_between_members_as_percent_of_their_mean_size": 15.3}}}, {"quantity": "formation energy from the elements at 0 K, with the Fermi level in mid-gap, in eV", "methods_and_checks": ["The guest comes from its element at 0 K, and any atom that it replaces returns to its own, so no compound limits their chemical potentials. The Fermi level is in the middle of HSE06's gap, and each method has its own lowest charge there. The elements have r²SCAN's structures and magnetic orders in each method, but for weak moments and moves worth under 0.05 eV, and any change that r²SCAN found in a larger supercell is added in each. Unless it's noted otherwise, the r²SCAN and rev-vdW-DF2 values are VASP's, shifted by our DFT code's difference from it on single points in r²SCAN. The HSE06 value comes from the same code and supercells as its levels, with no dispersion forces. The rev-vdW-DF2 value comes from single points in VASP on r²SCAN's structures and spins, at each charge within 0.5 eV of the lowest in r²SCAN. HSE06's and rev-vdW-DF2's formation energies haven't been checked against measurements."], "members": [{"member": "H", "r²SCAN": 1.48, "HSE06": 1.48, "rev-vdW-DF2": 1.53}, {"member": "Li", "r²SCAN": -0.29, "HSE06": -0.27, "rev-vdW-DF2": -0.21}, {"member": "B", "note": "It was also given starting structures that our other runs suggested, which other members may have lacked. At a charge of +3 it has taken one Al's site in r²SCAN, so the atom without a site is the host's.", "r²SCAN": 3.99, "HSE06": 4.08, "rev-vdW-DF2": 3.9}, {"member": "C", "r²SCAN": 4.5, "HSE06": 4.76, "rev-vdW-DF2": 4.58}, {"member": "N", "note": "The charge in mid-gap is 0 in r²SCAN, 0 in HSE06, −1 in rev-vdW-DF2.", "r²SCAN": 2.07, "HSE06": 2.32, "rev-vdW-DF2": 2.07}, {"member": "O", "r²SCAN": -1.81, "HSE06": -1.66, "rev-vdW-DF2": -1.76}, {"member": "F", "r²SCAN": -2.41, "HSE06": -2.17, "rev-vdW-DF2": -2.42}, {"member": "Na", "r²SCAN": 1.2, "HSE06": 1.35, "rev-vdW-DF2": 1.35}, {"member": "Mg", "note": "It was also given starting structures that our other runs suggested, which other members may have lacked. At a charge of 0 it has taken one Ga's site in r²SCAN, so the atom without a site is the host's.", "r²SCAN": 1.6, "HSE06": 1.66, "rev-vdW-DF2": 1.7}, {"member": "Si", "note": "At a charge of +4 it has taken one Al's site in r²SCAN, so the atom without a site is the host's. At a charge of 0 and −2 it has taken one P's site in r²SCAN, so the atom without a site is the host's.", "r²SCAN": 4.52, "HSE06": 4.53, "rev-vdW-DF2": 4.21}, {"member": "Cl", "r²SCAN": 2.52, "HSE06": 2.62, "rev-vdW-DF2": 2.29}, {"member": "Ar", "note": "Its charges are probably the host's.", "r²SCAN": 5.78, "HSE06": 5.83, "rev-vdW-DF2": 5.33}, {"member": "K", "r²SCAN": 3.57, "HSE06": 3.74, "rev-vdW-DF2": 3.37}, {"member": "Ti", "note": "HSE06's value rests on elemental Ti, and a hybrid is poorly suited to a metal with partly filled d bands.", "r²SCAN": 1.61, "HSE06": 1.43, "rev-vdW-DF2": 1.91}, {"member": "Cr", "note": "HSE06's value rests on elemental Cr, and a hybrid is poorly suited to a magnetic metal.", "r²SCAN": 1.92, "HSE06": 1.6, "rev-vdW-DF2": 2.38}, {"member": "Mn", "note": "The charge in mid-gap is +2 in r²SCAN, +2 in HSE06, +1 in rev-vdW-DF2. HSE06's value rests on elemental Mn, and a hybrid is poorly suited to a magnetic metal.", "r²SCAN": 1.85, "HSE06": 1.4, "rev-vdW-DF2": 2.18}, {"member": "Fe", "note": "HSE06's value rests on elemental Fe, and a hybrid is poorly suited to a magnetic metal.", "r²SCAN": 2.33, "HSE06": 1.86, "rev-vdW-DF2": 2.51}, {"member": "Co", "note": "The charge in mid-gap is +1 in r²SCAN, +1 in HSE06, 0 in rev-vdW-DF2. HSE06's value rests on elemental Co, and a hybrid is poorly suited to a magnetic metal.", "r²SCAN": 1.9, "HSE06": 1.2, "rev-vdW-DF2": 2.22}, {"member": "Ni", "note": "HSE06's value rests on elemental Ni, and a hybrid is poorly suited to a magnetic metal.", "r²SCAN": 1.33, "HSE06": 1.12, "rev-vdW-DF2": 1.24}, {"member": "Cu", "r²SCAN": 1.55, "HSE06": 1.35, "rev-vdW-DF2": 1.58}, {"member": "Zn", "note": "The charge in mid-gap is +2 in r²SCAN, +2 in HSE06, 0 in rev-vdW-DF2. At a charge of 0 it has taken one Ga's site in r²SCAN, so the atom without a site is the host's.", "r²SCAN": 2.62, "HSE06": 2.57, "rev-vdW-DF2": 2.58}, {"member": "As", "note": "It was also given starting structures that our other runs suggested, which other members may have lacked. At a charge of +1 and −1 it has taken one P's site in r²SCAN, so the atom without a site is the host's.", "r²SCAN": 3.98, "HSE06": 3.95, "rev-vdW-DF2": 3.81}, {"member": "Mo", "note": "HSE06's value rests on elemental Mo, and a hybrid is poorly suited to a metal with partly filled d bands.", "r²SCAN": 3.42, "HSE06": 3.31, "rev-vdW-DF2": 3.42}, {"member": "Ru", "note": "The charge in mid-gap is 0 in r²SCAN, 0 in HSE06, +1 in rev-vdW-DF2. HSE06's value rests on elemental Ru, and a hybrid is poorly suited to a metal with partly filled d bands.", "r²SCAN": 2.85, "HSE06": 2.45, "rev-vdW-DF2": 3.11}, {"member": "Pd", "note": "HSE06's value rests on elemental Pd, and a hybrid is poorly suited to a metal with partly filled d bands. It has no larger supercell.", "r²SCAN": 1.21, "HSE06": 0.82, "rev-vdW-DF2": 1.18}, {"member": "Ag", "note": "At a charge of −1 it has taken one Ga's site in r²SCAN, so the atom without a site is the host's.", "r²SCAN": 2.54, "HSE06": 2.46, "rev-vdW-DF2": 2.5}, {"member": "Ta", "note": "HSE06's value rests on elemental Ta, and a hybrid is poorly suited to a metal with partly filled d bands.", "r²SCAN": 3.99, "HSE06": 3.93, "rev-vdW-DF2": 4.08}, {"member": "W", "note": "The charge in mid-gap is 0 in r²SCAN, +1 in HSE06, 0 in rev-vdW-DF2. HSE06's value rests on elemental W, and a hybrid is poorly suited to a metal with partly filled d bands.", "r²SCAN": 4.72, "HSE06": 4.72, "rev-vdW-DF2": 4.63}, {"member": "Pt", "note": "HSE06's value rests on elemental Pt, and a hybrid is poorly suited to a metal with partly filled d bands.", "r²SCAN": 1.86, "HSE06": 1.61, "rev-vdW-DF2": 1.97}, {"member": "Au", "r²SCAN": 3.0, "HSE06": 2.99, "rev-vdW-DF2": 3.03}], "agreement": {"margin": 0.1, "all methods": {"on_each_member's_sign": {"agree": 30, "disagree": 0}, "on_each_pair's_order": {"agree": 382, "disagree": 19, "too_close_to_tell": 34}}, "HSE06 against r²SCAN": {"on_each_member's_sign": {"agree": 30, "disagree": 0}, "on_each_pair's_order": {"agree": 395, "disagree": 10, "too_close_to_tell": 30}, "mean_difference": -0.0787, "mean_absolute_difference_as_percent_of_the_mean_size": 7.0, "mean_absolute_difference_in_changes_between_members_as_percent_of_their_mean_size": 13.7}, "rev-vdW-DF2 against r²SCAN": {"on_each_member's_sign": {"agree": 30, "disagree": 0}, "on_each_pair's_order": {"agree": 402, "disagree": 5, "too_close_to_tell": 28}, "mean_difference": 0.029, "mean_absolute_difference_as_percent_of_the_mean_size": 5.6, "mean_absolute_difference_in_changes_between_members_as_percent_of_their_mean_size": 11.2}}}, {"quantity": "its charge with the Fermi level in mid-gap", "methods_and_checks": ["Each member is one guest atom in a supercell at one k-point, corrected for the cell's size, and usually by a larger cell in r²SCAN, which in narrow gaps has four. With VASP its structures were searched for in PBEsol and relaxed in r²SCAN, with rVV10 where that is named. The hybrids HSE06 and DD-RSH-CAM, in our DFT code, start mainly from those and from each other's, and r²SCAN's levels are set against HSE06's band edges, so the three aren't independent. Spin–orbit coupling is left out. Where an element has several sites, members may be on different ones. A value that isn't settled is left out, and the members' own records have further doubts. On 104 measured levels r²SCAN was 14% of the gap off on average, which passed our mark. It missed on 3d metals on a site and in Ge. On 105 measured levels HSE06 was 13% of the gap off on average, which passed our mark. It missed on 3d metals on a site, on interstitials and in Ge. On 98 measured levels DD-RSH-CAM was 16% of the gap off on average, which passed our mark. It missed on 3d metals on a site, on interstitials, in Ge, on single acceptors, on interstitial hydrogen and on 3d metals. The tests of the method as it's run here weren't blind: the calculation, and our rules for which values count, were refined after results on those cases had been seen, though nothing was fitted to them. In earlier blind tests against measurement, all three passed our mark on hydrogen and missed it on single donors, and r²SCAN passed it on 3d metals and missed it on single acceptors. In the tallies, a charge of 0 or two equal charges count as too close to tell."], "members": [{"member": "H", "r²SCAN": 1.0, "HSE06": 1.0, "DD-RSH-CAM": 1.0}, {"member": "Li", "r²SCAN": 1.0, "HSE06": 1.0, "DD-RSH-CAM": 1.0}, {"member": "B", "note": "It was also given starting structures that our other runs suggested, which other members may have lacked. At a charge of +3 it has taken one Al's site in r²SCAN, so the atom without a site is the host's.", "r²SCAN": 1.0, "HSE06": 1.0, "DD-RSH-CAM": 1.0}, {"member": "C", "r²SCAN": 0.0, "HSE06": 0.0, "DD-RSH-CAM": 0.0}, {"member": "N", "r²SCAN": 0.0, "HSE06": 0.0, "DD-RSH-CAM": 0.0}, {"member": "O", "r²SCAN": 0.0, "HSE06": 0.0, "DD-RSH-CAM": 0.0}, {"member": "F", "r²SCAN": -1.0, "HSE06": -1.0, "DD-RSH-CAM": -1.0}, {"member": "Na", "r²SCAN": 1.0, "HSE06": 1.0, "DD-RSH-CAM": 1.0}, {"member": "Mg", "note": "It was also given starting structures that our other runs suggested, which other members may have lacked. At a charge of 0 it has taken one Ga's site in r²SCAN, so the atom without a site is the host's.", "r²SCAN": 2.0, "HSE06": 2.0, "DD-RSH-CAM": 2.0}, {"member": "Si", "note": "At a charge of +4 it has taken one Al's site in r²SCAN, so the atom without a site is the host's. At a charge of 0 and −2 it has taken one P's site in r²SCAN, so the atom without a site is the host's.", "r²SCAN": 0.0, "HSE06": 0.0, "DD-RSH-CAM": 2.0}, {"member": "Cl", "r²SCAN": 1.0, "HSE06": 1.0, "DD-RSH-CAM": 1.0}, {"member": "Ar", "note": "Its charges are probably the host's.", "r²SCAN": 0.0, "HSE06": 0.0, "DD-RSH-CAM": 0.0}, {"member": "K", "r²SCAN": 1.0, "HSE06": 1.0, "DD-RSH-CAM": 1.0}, {"member": "Ti", "r²SCAN": 1.0, "HSE06": 1.0}, {"member": "Cr", "r²SCAN": 1.0, "HSE06": 1.0}, {"member": "Mn", "r²SCAN": 2.0, "HSE06": 2.0}, {"member": "Fe", "r²SCAN": 1.0, "HSE06": 1.0}, {"member": "Co", "r²SCAN": 1.0, "HSE06": 1.0}, {"member": "Ni", "r²SCAN": 0.0, "HSE06": 0.0}, {"member": "Cu", "r²SCAN": 1.0, "HSE06": 1.0}, {"member": "Zn", "note": "At a charge of 0 it has taken one Ga's site in r²SCAN, so the atom without a site is the host's.", "r²SCAN": 2.0, "HSE06": 2.0, "DD-RSH-CAM": 2.0}, {"member": "As", "note": "It was also given starting structures that our other runs suggested, which other members may have lacked. At a charge of +1 and −1 it has taken one P's site in r²SCAN, so the atom without a site is the host's.", "r²SCAN": 1.0, "HSE06": 1.0, "DD-RSH-CAM": 1.0}, {"member": "Mo", "r²SCAN": 0.0, "HSE06": 0.0, "DD-RSH-CAM": 0.0}, {"member": "Ru", "r²SCAN": 0.0, "HSE06": 0.0, "DD-RSH-CAM": 0.0}, {"member": "Pd", "note": "It has no larger supercell.", "r²SCAN": 0.0, "HSE06": 0.0, "DD-RSH-CAM": 0.0}, {"member": "Ag", "note": "At a charge of −1 it has taken one Ga's site in r²SCAN, so the atom without a site is the host's.", "r²SCAN": 1.0, "HSE06": 1.0, "DD-RSH-CAM": 1.0}, {"member": "Ta", "r²SCAN": 1.0, "HSE06": 1.0, "DD-RSH-CAM": 1.0}, {"member": "W", "r²SCAN": 0.0, "HSE06": 1.0, "DD-RSH-CAM": 1.0}, {"member": "Pt", "r²SCAN": 0.0, "HSE06": 0.0, "DD-RSH-CAM": 0.0}, {"member": "Au", "r²SCAN": 1.0, "HSE06": 1.0, "DD-RSH-CAM": 1.0}], "agreement": {"all methods": {"on_each_member's_sign": {"agree": 19, "disagree": 0, "too_close_to_tell": 11}, "on_each_pair's_order": {"agree": 245, "disagree": 11, "too_close_to_tell": 179}}, "HSE06 against r²SCAN": {"on_each_member's_sign": {"agree": 19, "disagree": 0, "too_close_to_tell": 11}, "on_each_pair's_order": {"agree": 257, "disagree": 0, "too_close_to_tell": 178}, "mean_difference": 0.0333, "mean_absolute_difference_as_percent_of_the_mean_size": 4.5, "mean_absolute_difference_in_changes_between_members_as_percent_of_their_mean_size": 8.9}, "DD-RSH-CAM against r²SCAN": {"on_each_member's_sign": {"agree": 13, "disagree": 0, "too_close_to_tell": 10}, "on_each_pair's_order": {"agree": 140, "disagree": 10, "too_close_to_tell": 103}, "mean_difference": 0.13, "mean_absolute_difference_as_percent_of_the_mean_size": 20.0, "mean_absolute_difference_in_changes_between_members_as_percent_of_their_mean_size": 32.7}}}, {"quantity": "the distance from the guest to its nearest atom at that charge, in Å", "methods_and_checks": ["It is VASP's, in the first supercell, after a search in PBEsol, and wasn't checked against measurement. Each functional relaxes from the last one's structure, and stops once it's predicted to gain under 8 meV more (16 in r²SCAN, after its first step), so distances may be a few hundredths of an Å off its own minimum, or still the last one's."], "members": [{"member": "H", "r²SCAN": 1.41}, {"member": "Li", "r²SCAN": 2.38}, {"member": "B", "note": "It was also given starting structures that our other runs suggested, which other members may have lacked. At a charge of +3 it has taken one Al's site in r²SCAN, so the atom without a site is the host's.", "r²SCAN": 1.88}, {"member": "C", "r²SCAN": 1.7}, {"member": "N", "r²SCAN": 1.64}, {"member": "O", "r²SCAN": 1.58}, {"member": "F", "r²SCAN": 1.86}, {"member": "Na", "r²SCAN": 2.54}, {"member": "Mg", "note": "It was also given starting structures that our other runs suggested, which other members may have lacked. At a charge of 0 it has taken one Ga's site in r²SCAN, so the atom without a site is the host's.", "r²SCAN": 2.43}, {"member": "Si", "note": "At a charge of +4 it has taken one Al's site in r²SCAN, so the atom without a site is the host's. At a charge of 0 and −2 it has taken one P's site in r²SCAN, so the atom without a site is the host's.", "r²SCAN": 2.26}, {"member": "Cl", "r²SCAN": 2.1}, {"member": "Ar", "note": "Its charges are probably the host's.", "r²SCAN": 2.44}, {"member": "K", "r²SCAN": 2.63}, {"member": "Ti", "r²SCAN": 2.54}, {"member": "Cr", "r²SCAN": 2.42}, {"member": "Mn", "r²SCAN": 2.4}, {"member": "Fe", "r²SCAN": 2.37}, {"member": "Co", "r²SCAN": 2.47}, {"member": "Ni", "r²SCAN": 2.25}, {"member": "Cu", "r²SCAN": 2.39}, {"member": "Zn", "note": "At a charge of 0 it has taken one Ga's site in r²SCAN, so the atom without a site is the host's.", "r²SCAN": 2.39}, {"member": "As", "note": "It was also given starting structures that our other runs suggested, which other members may have lacked. At a charge of +1 and −1 it has taken one P's site in r²SCAN, so the atom without a site is the host's.", "r²SCAN": 2.33}, {"member": "Mo", "r²SCAN": 2.5}, {"member": "Ru", "r²SCAN": 2.46}, {"member": "Pd", "note": "It has no larger supercell.", "r²SCAN": 2.47}, {"member": "Ag", "note": "At a charge of −1 it has taken one Ga's site in r²SCAN, so the atom without a site is the host's.", "r²SCAN": 2.47}, {"member": "Ta", "r²SCAN": 2.55}, {"member": "W", "r²SCAN": 2.51}, {"member": "Pt", "r²SCAN": 2.34}, {"member": "Au", "r²SCAN": 2.39}]}]}